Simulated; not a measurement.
{"formula": "La4FeOS6", "space_group": "Cm", "property": "magnetic ground state among collinear orders", "method": {"name": "r²SCAN", "program": "dft", "known_error": "On insulators without a U in our tests, it told rightly whether a magnet has a net moment or is an antiferromagnet in 124 of 135, missed measured ordered moments by 0.4 μB on average, and gave an order to 9 of 22 that really have none. Its competing phases and elements may have used one too. Put on one zero, their energies agreed within 0.13 meV per atom in nine of ten, but about one magnetic run in fifty ended in another state."}, "notes": ["The moments are spins alone, and a site's is that within a sphere whose radius is about 0.4 of its atom's shortest bond.", "A label such as Fe1 counts that element's sites, in the structure's order."], "caution": "Some of these results are doubtful; see the notes after them.", "values": {"magnetic_order": "antiferromagnetic", "kind_of_order_is_decided_in_this_method": true, "net_moment_μB_per_formula_unit": 0.0, "site_moments_μB": {"Fe1": [3.29, -3.29], "Fe2": [3.08, -3.08], "S7": [0.07, -0.07], "S4": [0.1, -0.1], "S8": [0.08, -0.08], "S3": [0.1, -0.1]}, "list_of_orders_from_another_structure_or_filling": [{"order": "the ground state's order (spins opposed in none of the Fe–Fe pairs at 2.48 Å, all at 4.53 Å and 2/3 at 9.49 Å)", "energy_meV_per_magnetic_atom": -40}, {"order": "spins opposed in none of the Fe–Fe pairs at 2.48 Å, none at 4.53 Å and 2/3 at 9.49 Å", "energy_meV_per_magnetic_atom": -38}, {"order": "parallel spins", "energy_meV_per_magnetic_atom": 0}, {"order": "spins opposed in none of the Fe–Fe pairs at 2.48 Å, all at 4.53 Å and none at 9.49 Å", "energy_meV_per_magnetic_atom": 0.5}, {"order": "spins opposed in all of the Fe–Fe pairs at 2.48 Å, all at 4.53 Å and none at 9.49 Å", "energy_meV_per_magnetic_atom": 139}]}, "structure": {"cell": {"a": 16.492, "b": 9.458, "c": 7.016, "beta": 90.97}, "sites": [["La", "2a", 0, 0, 0], ["La", "2a", 0.1359, 0, 0.4695], ["La", "2a", 0.4616, 0, 0.9712], ["La", "2a", 0.6015, 0, 0.508], ["La", "4b", 0.2023, 0.2023, 0.0076], ["La", "4b", 0.3981, 0.2065, 0.5015], ["Fe", "2a", 0.794, 0, 0.2686], ["Fe", "2a", 0.799, 0, 0.9167], ["O", "2a", 0.1337, 0, 0.1265], ["O", "2a", 0.466, 0, 0.6257], ["S", "2a", 0.2701, 0, 0.7287], ["S", "2a", 0.329, 0, 0.2287], ["S", "2a", 0.6667, 0, 0.9134], ["S", "2a", 0.9238, 0, 0.3778], ["S", "4b", 0.0322, 0.298, 0.2272], ["S", "4b", 0.0666, 0.2015, 0.7233], ["S", "4b", 0.2332, 0.3055, 0.3955], ["S", "4b", 0.3675, 0.3001, 0.896]], "relaxed_in": "r²SCAN", "starting_structure": "a guess, made by putting other elements into another crystal's structure, and relaxing or resizing it with learned potentials"}, "ground_state": {"method": "r²SCAN", "program": "dft", "energy_above_hull_meV_per_atom": 26}, "notes_on_the_results": {"notes": ["By their coarse meshes of k-points, the list's energies can be several meV off.", "The crystal's relaxation began in space group P3m1 with 24 atoms in the primitive cell, and didn't keep that symmetry.", "Spins are parallel out to 2.47 Å, and opposed in all of the Fe1–Fe2 pairs at 4.55 Å.", "This is the lowest state found from 13 collinear starts. The list's distances and energies, per Fe, are from rougher runs with fewer k-points, on the structure to which parallel spins first relaxed. With the two compared states relaxed and with the full k-points, this state lies 3.1 meV per Fe below parallel spins. The list leaves out further states, from +165 up. In the list, the states at 0 and +0.5 are metals.", "Parallel spins gain 57 meV per Fe on leaving the crystal's symmetry, under which the electrons share a degenerate level's orbitals equally. That comes from filling some of those orbitals rather than others, together with the distortion, and mostly from the filling if the atoms hardly move. The comparison of the orders allows for it.", "The list is from before parallel spins gained 57 meV per Fe, so its differences hold much of that gain, and aren't couplings of the spins.", "Without a U, the gap in r²SCAN of a compound with moments on an open d shell can be several times too narrow."]}}